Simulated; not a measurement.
{"series": "Ordered monolayers: R = octadecyl; bare β-Mo₂N(001), with an N-rich top layer; 5.54 molecules per nm²", "what_changes": "the head", "about": "These values are gathered from the members' own records, and the series may have further members that aren't given here. A pair of members is compared in the methods that have both. The methods disagree on it if two put it in opposite orders, each by more than any stated margin, and it's otherwise too close to tell if one is within that margin. Signs are counted likewise. A percentage is null where the mean size is within the margin. Agreement between methods doesn't show that they're right.", "quantities": [{"quantity": "the energy of the equation, per molecule, in eV", "methods_and_checks": ["Plane-wave PAW DFT in VASP 6.6.1, at 0 K with no vibrations. rev-vdW-DF2 relaxed the structures, and r²SCAN+rVV10, optB88-vdW and BEEF-vdW are single points on those. These calculations missed our marks against measured monolayers, as their changes of work function are off by 69 to 87%, mostly too negative, and their energies are unchecked. A second, harder search of 55 random layers found a packing over 0.1 eV lower for 3 of them, by up to 0.3 eV (16%). It moved their changes of work function, which depend strongly on the packing, by about 0.14 eV (12%) on average, and by up to 1.6 eV."], "members": [{"member": "R–COOH → RCOO* + ½ H₂", "rev-vdW-DF2": -3.5, "r²SCAN+rVV10": -3.76, "optB88-vdW": -4.25, "BEEF-vdW": -2.67}, {"member": "R–NH₂ → RNH₂*", "rev-vdW-DF2": -2.35, "r²SCAN+rVV10": -2.54, "optB88-vdW": -3.0, "BEEF-vdW": -1.49}, {"member": "R–SH → RS* + ½ H₂", "rev-vdW-DF2": -2.96, "r²SCAN+rVV10": -3.1, "optB88-vdW": -3.61, "BEEF-vdW": -2.08}], "agreement": {"margin": 0.1, "all methods": {"on_each_member's_sign": {"agree": 3, "disagree": 0}, "on_each_pair's_order": {"agree": 3, "disagree": 0}}, "r²SCAN+rVV10 against rev-vdW-DF2": {"on_each_member's_sign": {"agree": 3, "disagree": 0}, "on_each_pair's_order": {"agree": 3, "disagree": 0}, "mean_difference": -0.197, "mean_absolute_difference_as_percent_of_the_mean_size": 6.7, "mean_absolute_difference_in_changes_between_members_as_percent_of_their_mean_size": 10.4}, "optB88-vdW against rev-vdW-DF2": {"on_each_member's_sign": {"agree": 3, "disagree": 0}, "on_each_pair's_order": {"agree": 3, "disagree": 0}, "mean_difference": -0.683, "mean_absolute_difference_as_percent_of_the_mean_size": 23.3, "mean_absolute_difference_in_changes_between_members_as_percent_of_their_mean_size": 8.7}, "BEEF-vdW against rev-vdW-DF2": {"on_each_member's_sign": {"agree": 3, "disagree": 0}, "on_each_pair's_order": {"agree": 3, "disagree": 0}, "mean_difference": 0.857, "mean_absolute_difference_as_percent_of_the_mean_size": 29.2, "mean_absolute_difference_in_changes_between_members_as_percent_of_their_mean_size": 4.3}}}, {"quantity": "the change of work function, in eV"}]}